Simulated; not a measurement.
{"formula": "Mg3Ta2O8", "space_group": "C2/c", "property": "Raman spectrum", "method": {"name": "harmonic modes at Γ, from force constants, Born charges and Raman tensors by perturbation theory in r²SCAN, with Placzek's formula for a powder's areas at 532 nm and 300 K, off resonance", "program": "The DFT code, with our own scripts for the modes, their symmetries and their areas", "known_error": "In our tests on 40 insulators, half of 110 measured Raman lines were met within 1.4%, and nine in ten within 7%; the line of largest area was the one that is measured strongest in 8 of 10 crystals (whose spectra we took from memory), and no efficiency was set against a measured one."}, "notes": ["Strongest means of largest area. Widths aren't calculated, and a narrow line may stand taller.", "Only a few kinds of bond are examined in naming a mode's motion, so it may also stretch others.", "The values leave out spin–orbit coupling.", "The remaining notes are on the crystal's structure and ground state.", "In a wide-gap oxide of Ti, V, Nb, Ta, Mo or W, the gap in r²SCAN is typically 0 to 15% below the measured edge of absorption, by our tests."], "structure": {"cell": {"a": 8.895, "b": 8.407, "c": 9.479, "beta": 115.39}, "sites": [["Mg", "4e", 0, 0.2439, 0.25], ["Mg", "8f", 0.1576, 0.4708, 0.9941], ["Ta", "8f", 0.0821, 0.1421, 0.6271], ["O", "8f", 0.0358, 0.1002, 0.105], ["O", "8f", 0.0579, 0.3624, 0.582], ["O", "8f", 0.1488, 0.1423, 0.8548], ["O", "8f", 0.1966, 0.383, 0.3506]], "relaxed_in": "r²SCAN", "starting_structure": "a guess, made by putting other elements into another crystal's structure, and relaxing or resizing it with learned potentials"}, "values": {"lines_allowed_by_symmetry": 39, "strongest_line_cm-1": 838, "strongest_line_percent_of_area": 21, "strongest_line_efficiency_1e-9_per_cm_per_sr": 69, "total_efficiency_1e-9_per_cm_per_sr": 330, "lines": [{"frequency_cm-1": 83, "symmetry": "Bg", "area_percent_of_strongest": 10, "kinetic_energy_and_motion": "Ta 61%, O 22%, Mg 17%"}, {"frequency_cm-1": 92, "symmetry": "Ag", "area_percent_of_strongest": 22, "kinetic_energy_and_motion": "Ta 55%, O 31%"}, {"frequency_cm-1": 109, "symmetry": "Bg", "area_percent_of_strongest": "<1", "kinetic_energy_and_motion": "Ta 81%"}, {"frequency_cm-1": 120, "symmetry": "Ag", "area_percent_of_strongest": 23, "kinetic_energy_and_motion": "O 45%, Ta 37%, Mg 18%"}, {"frequency_cm-1": 126, "symmetry": "Bg", "area_percent_of_strongest": 11, "kinetic_energy_and_motion": "O 52%, Mg 27%, Ta 21%"}, {"frequency_cm-1": 141, "symmetry": "Ag", "area_percent_of_strongest": 5, "kinetic_energy_and_motion": "Ta 66%, O 21%"}, {"frequency_cm-1": 155, "symmetry": "Bg", "area_percent_of_strongest": 16, "kinetic_energy_and_motion": "Mg 42%, O 29%, Ta 29%"}, {"frequency_cm-1": 174, "symmetry": "Bg", "area_percent_of_strongest": 5, "kinetic_energy_and_motion": "Ta 49%, O 37%"}, {"frequency_cm-1": 187, "symmetry": "Ag", "area_percent_of_strongest": 1, "kinetic_energy_and_motion": "Ta 68%, O 18%"}, {"frequency_cm-1": 197, "symmetry": "Ag", "area_percent_of_strongest": 29, "kinetic_energy_and_motion": "Mg 43%, O 42%"}, {"frequency_cm-1": 203, "symmetry": "Bg", "area_percent_of_strongest": 5, "kinetic_energy_and_motion": "O 57%, Mg 37%"}, {"frequency_cm-1": 237, "symmetry": "Ag", "area_percent_of_strongest": 12, "kinetic_energy_and_motion": "O 82%, Mg 16%"}, {"frequency_cm-1": 239, "symmetry": "Bg", "area_percent_of_strongest": 20, "kinetic_energy_and_motion": "O 77%, Mg 21%"}, {"frequency_cm-1": 269, "symmetry": "Ag", "area_percent_of_strongest": 33, "kinetic_energy_and_motion": "O 63%, Mg 21%, Ta 16%"}, {"frequency_cm-1": 274, "symmetry": "Bg", "area_percent_of_strongest": 9, "kinetic_energy_and_motion": "O 66%, Mg 22%"}, {"frequency_cm-1": 296, "symmetry": "Ag", "area_percent_of_strongest": 2, "kinetic_energy_and_motion": "O 68%, Mg 18%"}, {"frequency_cm-1": 335, "symmetry": "Bg", "area_percent_of_strongest": 4, "kinetic_energy_and_motion": "O 62%, Mg 33%"}, {"frequency_cm-1": 365, "symmetry": "Ag", "area_percent_of_strongest": 15, "kinetic_energy_and_motion": "Mg 68%, O 27%"}, {"frequency_cm-1": 376, "symmetry": "Bg", "area_percent_of_strongest": 5, "kinetic_energy_and_motion": "Mg 66%, O 33%"}, {"frequency_cm-1": 397, "symmetry": "Ag", "area_percent_of_strongest": 17, "kinetic_energy_and_motion": "O 60%, Mg 31%"}, {"frequency_cm-1": 397, "symmetry": "Bg", "area_percent_of_strongest": 4, "kinetic_energy_and_motion": "Mg 55%, O 40%"}, {"frequency_cm-1": 416, "symmetry": "Ag", "area_percent_of_strongest": 18, "kinetic_energy_and_motion": "Mg 66%, O 32%; stretches Mg–O"}, {"frequency_cm-1": 422, "symmetry": "Bg", "area_percent_of_strongest": 5, "kinetic_energy_and_motion": "Mg 72%, O 21%; stretches Mg–O"}, {"frequency_cm-1": 454, "symmetry": "Ag", "area_percent_of_strongest": 12, "kinetic_energy_and_motion": "O 89%"}, {"frequency_cm-1": 458, "symmetry": "Bg", "area_percent_of_strongest": 7, "kinetic_energy_and_motion": "O 88%; stretches Ta–O"}, {"frequency_cm-1": 505, "symmetry": "Bg", "area_percent_of_strongest": "<1", "kinetic_energy_and_motion": "O 91%; stretches Ta–O"}, {"frequency_cm-1": 510, "symmetry": "Ag", "area_percent_of_strongest": 7, "kinetic_energy_and_motion": "O 62%, Mg 37%; stretches Mg–O"}, {"frequency_cm-1": 518, "symmetry": "Bg", "area_percent_of_strongest": 3, "kinetic_energy_and_motion": "O 66%, Mg 33%; stretches Mg–O"}, {"frequency_cm-1": 526, "symmetry": "Ag", "area_percent_of_strongest": 4, "kinetic_energy_and_motion": "O 83%, Mg 16%; stretches Mg–O and Ta–O"}, {"frequency_cm-1": 536, "symmetry": "Bg", "area_percent_of_strongest": 1, "kinetic_energy_and_motion": "O 72%, Mg 27%; stretches Mg–O"}, {"frequency_cm-1": 549, "symmetry": "Ag", "area_percent_of_strongest": 31, "kinetic_energy_and_motion": "O 95%; stretches Ta–O"}, {"frequency_cm-1": 640, "symmetry": "Bg", "area_percent_of_strongest": 10, "kinetic_energy_and_motion": "O 93%; stretches Ta–O and Mg–O"}, {"frequency_cm-1": 670, "symmetry": "Bg", "area_percent_of_strongest": 7, "kinetic_energy_and_motion": "O 93%; stretches Ta–O and Mg–O"}, {"frequency_cm-1": 679, "symmetry": "Ag", "area_percent_of_strongest": 5, "kinetic_energy_and_motion": "O 94%; stretches Ta–O and Mg–O"}, {"frequency_cm-1": 685, "symmetry": "Ag", "area_percent_of_strongest": 8, "kinetic_energy_and_motion": "O 95%; stretches Ta–O and Mg–O"}, {"frequency_cm-1": 710, "symmetry": "Ag", "area_percent_of_strongest": 4, "kinetic_energy_and_motion": "O 96%; stretches Ta–O and Mg–O"}, {"frequency_cm-1": 737, "symmetry": "Bg", "area_percent_of_strongest": 1, "kinetic_energy_and_motion": "O 92%; stretches Ta–O"}, {"frequency_cm-1": 828, "symmetry": "Bg", "area_percent_of_strongest": 1, "kinetic_energy_and_motion": "O 97%; stretches Ta–O"}, {"frequency_cm-1": 838, "symmetry": "Ag", "area_percent_of_strongest": 100, "kinetic_energy_and_motion": "O 97%; stretches Ta–O"}], "optical_modes_by_where_symmetry_allows_them": {"Raman": "19Ag + 20Bg", "infrared": "18Au + 18Bu"}, "mean_electronic_permittivity": 3.46}, "ground_state": {"method": "r²SCAN", "program": "dft", "energy_above_hull_meV_per_atom": 57, "magnetic_order": "none"}, "notes_on_the_results": {"notes": ["In the vibration at 838 cm⁻¹, with the largest move of an atom taken as 0.1 Å, the first-order changes of length include +0.01 to +0.10 Å for Ta–O (1.89 to 2.13 Å long, and changing most at 1.89) and −0.07 to −0.03 Å for Mg–O (1.95 to 2.02 Å long, and changing most at 2.02).", "For the three strongest lines, the sites with at least 15% of the kinetic energy are: O2 (58%) and O4 (27%) in the Ag line at 838 cm⁻¹; O4 (34%), O3 (20%), Mg2 (17%) and Ta (16%) in the Ag line at 269 cm⁻¹; O1 (51%) and O3 (30%) in the Ag line at 549 cm⁻¹. An element's sites are numbered in the structure's order.", "A separate calculation of its harmonic spectrum, by frozen waves, found no imaginary mode at its own wavevectors."]}, "run_times": {"this_property": ["r²SCAN DFPT Γ-point phonons, permittivity and Born charges with their ground state (26 atoms, 32 k-points, further k-points of its own for the field's response): 58 s on 16 vCPUs (AMD EPYC).", "r²SCAN DFPT Raman tensors and χ⁽²⁾ with their ground state (26 atoms, 18 k-points, further k-points of its own for the field's response): 84 s on 16 vCPUs (AMD EPYC).", "Together these used 38 vCPU-minutes."]}}